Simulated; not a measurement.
{"series": "Thermal ALD from MoI4 and SiH4 and then H2", "what_changes": "the film or its face", "about": "These values are gathered from the members' own records, and the series may have further members that aren't given here. A pair of members is compared in the methods that have both. The methods disagree on it if two put it in opposite orders, each by more than any stated margin, and it's otherwise too close to tell if one is within that margin. Signs are counted likewise. A percentage is null where the mean size is within the margin. Agreement between methods doesn't show that they're right.", "quantities": [{"quantity": "the lowest temperature at which the film grows, limited or not, in K", "methods_and_checks": ["Our own mean-field simulations of thermal ALD on one face of the film, every 25 °C from 50 to 650 °C, with rate constants from plane-wave DFT: rev-vdW-DF2's structures and vibrations, and each functional's single points. Doses are 10 Pa of the precursor for 2 s and 100 Pa of each co-reactant for 10 s. optB88-vdW is close kin to rev-vdW-DF2, and RPBE has no dispersion, which can give a molecule a false barrier to landing. The model has only the film's own surface and buries free carbon only where a quantity says so, so it can miss the decomposition that ends a real window. It assumes that by-products never return, so that an uphill cycle can run, that a dose of Si or B limits itself, and that just one layer of a compound film can react in a cycle, and mixes freely. It also assumes that H and a co-reactant's own species don't crowd the precursor's, though in DFT's layers they do. Many windows rest on that, so a note gives rev-vdW-DF2's value with shared crowding where it differs. Each cycle has its own list of steps, whose choice can change a carbon-bearing precursor's growth hundreds of times, and decide whether there is any. A full layer can jam, since a step's products need their whole size in it, which can give a false lack of growth. Growth can be very sensitive to those sizes: making one residue 7% smaller cut one cycle's a hundredfold, and giving fragments that differ only in H their own sizes, in place of one, moved some onsets by over 200 K, in several functionals alike. Growth counts as the film's where it's near its composition, the precursor doesn't go on depositing with its residues, and no one foreign solid stays favoured, with over one atom a nm² of its foreign elements on the face, through all the doses (in unlimited growth, the precursor's) of the last cycle, or of most of the last ones where they swing. One usually is after some dose, so a real film may be impure. Growth doesn't count as self-limited where a longer dose of the precursor, or of a co-reactant with Al or Zn, was found to raise the deposit steeply, to several layers. All four functionals put every checked deposition from a halide, a carbonyl or RuO4 too far uphill, by about half of its enthalpy's mean size, so a lack of growth, or etching, may be false even where they agree. This model missed our pass mark against published processes (70% of each outcome right, and temperatures within 50 K, better than guessing their median and 75% in order). So did an earlier version, whose cases guided its changes. It ran at its own doses, on flat faces, and is fitted to no case, but wasn't built blind to any. Growth counted, self-limited or not, at any temperature that the paper tried, unless one foreign solid stayed favoured. The figures are rev-vdW-DF2's. Its new cases are too few for a pass. Of 6 processes that grew the metal, it grew it in 3, but all of those are just old cases with one more dose. In 6 that grew an oxide or a nitride, it grew no metal, but nothing else either. For 7 precursors, its temperatures of decomposition were a mean 219 K from the published ones (42% of the absolute temperature; +162 K with its sign), or 120 K (23%; +40 K) if their carbon can become graphite, against 85 K for guessing their median. Many of the published ones are only upper bounds, and one is disputed. On the old cases, which are no test of the changes, it grew the metal in 19 of the 24 that did (RPBE in 4, and rev-vdW-DF2 in 2 if every adsorbate crowds every other), and wrongly in 3 of the 11 that didn't. It was off by 78 K (16%; +58 K) in 18 lowest reported temperatures of growth, against 47 K for guessing, and by 267 K (50%; +255 K) in 8 of decomposition, or 126 K (24%; +37 K) with graphite, against 86 K. Temperatures outside 50 to 650 °C count as those ends, and without graphite 9 of the 15 precursors didn't decompose below 650 °C. Most of the processes that grew the metal burn the ligands of Ru, Rh or Ir, and none confirms the model's growth from a chloride, or of a silicide or an aluminide. The model also missed our pass mark on published processes for Co, Cu, Ni, Pt, W and four nitrides, with no silicide or aluminide among them. They were listed beforehand, but the model was then changed after runs on closely related cycles, and a few weren't calculated. In rev-vdW-DF2 it grew the metal in 13 of 15 that did (7 if every adsorbate crowds every other, and 4 in RPBE), though two of those were only a Cu precursor's own decomposition. The count stayed at 13 until more of nitrogen's steps were added, which made it 14, but that came after these results had been seen, so the gain is no test. It grew the metal in just 2 of 12 more that had been set aside as poorer tests. It grew a conducting nitride in 2 of 10 that did, and only from 450 °C. Of 28 that gave an oxide, another nitride or nothing, it wrongly grew the conductor in 11 (4 with that crowding), and nothing in 14. With O₂ or O₃ as the only co-reactant, all 12 processes of Co, Cu, Ni and W really gave oxides, but it gave the metal in 7. It was off by a mean 122 K (23% of the absolute temperature; +89 K with its sign) in 11 lowest reported temperatures of growth, most of all on the nitrides, against 79 K for guessing their median. In 11 temperatures of decomposition, many only bounds and none on Cu or Ni, it was off by 264 K (51%; +264 K), or 135 K (26%; +84 K) with graphite, against 66 K. Those figures count as 650 °C the 2 that didn't grow below that, and the 7 that didn't decompose (1 with graphite)."], "members": [{"member": "Mo₃Si(110)", "note": "None up to 923 K in rev-vdW-DF2, r²SCAN+rVV10, optB88-vdW and RPBE. Any metal from the precursor by itself grows at this compound face's rates, though it would soon cover the face, so such growth may be false. MoI3 leaves as fast as its vapour pressure in the model allows at 425 to 450 °C in r²SCAN+rVV10. That rate is an upper bound, and the pressure can be several powers of ten off, so any etching, onset or end of growth there is unsure. In rev-vdW-DF2 MoI4's dose is over 10,000 times its vapour pressure at 50 to 75 °C, so it would probably just condense there. The model doesn't let it, so any growth there may be false."}, {"member": "Mo₅Si₃(110)", "note": "None up to 923 K in rev-vdW-DF2, r²SCAN+rVV10, optB88-vdW and RPBE. Any metal from the precursor by itself grows at this compound face's rates, though it would soon cover the face, so such growth may be false. MoI3 leaves as fast as its vapour pressure in the model allows at 400 to 500 °C in rev-vdW-DF2; 425 to 550 °C in r²SCAN+rVV10; 425 to 525 °C in optB88-vdW. That rate is an upper bound, and the pressure can be several powers of ten off, so any etching, onset or end of growth there is unsure. In rev-vdW-DF2 MoI4's dose is over 10,000 times its vapour pressure at 50 to 75 °C, so it would probably just condense there. The model doesn't let it, so any growth there may be false. Growth counts as self-limited at 450 °C in rev-vdW-DF2; 500 to 550 °C in r²SCAN+rVV10, though it's unlimited at a lower temperature. Only thresholds tell the two apart, so it may still rise in step with the dose."}, {"member": "hexagonal MoSi₂(10-11)", "note": "None up to 923 K in RPBE. With shared crowding, none. The model keeps such atoms on top, for another dose to remove, so a real film may be less pure, or that solid. Any metal from the precursor by itself grows at this compound face's rates, though it would soon cover the face, so such growth may be false. MoI3 leaves as fast as its vapour pressure in the model allows at 425 °C in r²SCAN+rVV10. That rate is an upper bound, and the pressure can be several powers of ten off, so any etching, onset or end of growth there is unsure. In rev-vdW-DF2 MoI4's dose is over 10,000 times its vapour pressure at 50 to 75 °C, so it would probably just condense there. The model doesn't let it, so any growth there may be false. Whether the film grows up to 400 °C in rev-vdW-DF2 is reversed if a metal atom can join or leave the film with one halogen, as at a kink. Near or below the simulated amounts of I*, DFT's layers rebuild the face or react, so their saturation is unsure, and a real face may go on reacting.", "rev-vdW-DF2": 448.0, "r²SCAN+rVV10": 498.0, "optB88-vdW": 448.0}, {"member": "tetragonal MoSi₂(110)", "note": "With shared crowding, none. Any metal from the precursor by itself grows at this compound face's rates, though it would soon cover the face, so such growth may be false. MoI3 leaves as fast as its vapour pressure in the model allows at 400 to 475 °C in rev-vdW-DF2; 425 to 575 °C in r²SCAN+rVV10; 425 to 500 °C in optB88-vdW. That rate is an upper bound, and the pressure can be several powers of ten off, so any etching, onset or end of growth there is unsure. In rev-vdW-DF2 MoI4's dose is over 10,000 times its vapour pressure at 50 to 75 °C, so it would probably just condense there. The model doesn't let it, so any growth there may be false.", "rev-vdW-DF2": 623.0, "r²SCAN+rVV10": 698.0, "optB88-vdW": 623.0, "RPBE": 498.0}, {"member": "tetragonal MoSi₂(112)", "note": "None up to 923 K in RPBE. With shared crowding, 823 K. At 325 °C rev-vdW-DF2 favours solid MoI2 after MoI4, by 0.13 eV an atom. The model keeps such atoms on top, for another dose to remove, so a real film may be less pure, or that solid. Any metal from the precursor by itself grows at this compound face's rates, though it would soon cover the face, so such growth may be false. MoI3 leaves as fast as its vapour pressure in the model allows at 425 °C in r²SCAN+rVV10. That rate is an upper bound, and the pressure can be several powers of ten off, so any etching, onset or end of growth there is unsure. In rev-vdW-DF2 MoI4's dose is over 10,000 times its vapour pressure at 50 to 75 °C, so it would probably just condense there. The model doesn't let it, so any growth there may be false. In rev-vdW-DF2 at 225 to 400 °C a dose converts or removes nearly all of the main solid in the one layer within reach, so with a deeper reach it might go on. Near or below the simulated amounts of Si*, DFT's layers rebuild the face or react, so their saturation is unsure, and a real face may go on reacting.", "rev-vdW-DF2": 548.0, "r²SCAN+rVV10": 523.0, "optB88-vdW": 598.0}], "agreement": {"margin": 25.0, "all methods but RPBE": {"on_each_member's_sign": {"agree": 3, "disagree": 0}, "on_each_pair's_order": {"agree": 1, "disagree": 0, "too_close_to_tell": 2}}, "all methods": {"on_each_member's_sign": {"agree": 3, "disagree": 0}, "on_each_pair's_order": {"agree": 1, "disagree": 0, "too_close_to_tell": 2}}, "r²SCAN+rVV10 against rev-vdW-DF2": {"on_each_member's_sign": {"agree": 3, "disagree": 0}, "on_each_pair's_order": {"agree": 2, "disagree": 0, "too_close_to_tell": 1}, "mean_difference": 33.3, "mean_absolute_difference_as_percent_of_the_mean_size": 9.3, "mean_absolute_difference_in_changes_between_members_as_percent_of_their_mean_size": 57.1}, "optB88-vdW against rev-vdW-DF2": {"on_each_member's_sign": {"agree": 3, "disagree": 0}, "on_each_pair's_order": {"agree": 2, "disagree": 0, "too_close_to_tell": 1}, "mean_difference": 16.7, "mean_absolute_difference_as_percent_of_the_mean_size": 3.1, "mean_absolute_difference_in_changes_between_members_as_percent_of_their_mean_size": 28.6}}}, {"quantity": "the lowest temperature at which the precursor by itself goes on depositing its metal, or a carbide, nitride, oxide or phosphide of it, in K", "methods_and_checks": ["Our own mean-field simulations of thermal ALD on one face of the film, every 25 °C from 50 to 650 °C, with rate constants from plane-wave DFT: rev-vdW-DF2's structures and vibrations, and each functional's single points. Doses are 10 Pa of the precursor for 2 s and 100 Pa of each co-reactant for 10 s. optB88-vdW is close kin to rev-vdW-DF2, and RPBE has no dispersion, which can give a molecule a false barrier to landing. The model has only the film's own surface and buries free carbon only where a quantity says so, so it can miss the decomposition that ends a real window. It assumes that by-products never return, so that an uphill cycle can run, that a dose of Si or B limits itself, and that just one layer of a compound film can react in a cycle, and mixes freely. It also assumes that H and a co-reactant's own species don't crowd the precursor's, though in DFT's layers they do. Many windows rest on that, so a note gives rev-vdW-DF2's value with shared crowding where it differs. Each cycle has its own list of steps, whose choice can change a carbon-bearing precursor's growth hundreds of times, and decide whether there is any. A full layer can jam, since a step's products need their whole size in it, which can give a false lack of growth. Growth can be very sensitive to those sizes: making one residue 7% smaller cut one cycle's a hundredfold, and giving fragments that differ only in H their own sizes, in place of one, moved some onsets by over 200 K, in several functionals alike. Growth counts as the film's where it's near its composition, the precursor doesn't go on depositing with its residues, and no one foreign solid stays favoured, with over one atom a nm² of its foreign elements on the face, through all the doses (in unlimited growth, the precursor's) of the last cycle, or of most of the last ones where they swing. One usually is after some dose, so a real film may be impure. Growth doesn't count as self-limited where a longer dose of the precursor, or of a co-reactant with Al or Zn, was found to raise the deposit steeply, to several layers. All four functionals put every checked deposition from a halide, a carbonyl or RuO4 too far uphill, by about half of its enthalpy's mean size, so a lack of growth, or etching, may be false even where they agree. This model missed our pass mark against published processes (70% of each outcome right, and temperatures within 50 K, better than guessing their median and 75% in order). So did an earlier version, whose cases guided its changes. It ran at its own doses, on flat faces, and is fitted to no case, but wasn't built blind to any. Growth counted, self-limited or not, at any temperature that the paper tried, unless one foreign solid stayed favoured. The figures are rev-vdW-DF2's. Its new cases are too few for a pass. Of 6 processes that grew the metal, it grew it in 3, but all of those are just old cases with one more dose. In 6 that grew an oxide or a nitride, it grew no metal, but nothing else either. For 7 precursors, its temperatures of decomposition were a mean 219 K from the published ones (42% of the absolute temperature; +162 K with its sign), or 120 K (23%; +40 K) if their carbon can become graphite, against 85 K for guessing their median. Many of the published ones are only upper bounds, and one is disputed. On the old cases, which are no test of the changes, it grew the metal in 19 of the 24 that did (RPBE in 4, and rev-vdW-DF2 in 2 if every adsorbate crowds every other), and wrongly in 3 of the 11 that didn't. It was off by 78 K (16%; +58 K) in 18 lowest reported temperatures of growth, against 47 K for guessing, and by 267 K (50%; +255 K) in 8 of decomposition, or 126 K (24%; +37 K) with graphite, against 86 K. Temperatures outside 50 to 650 °C count as those ends, and without graphite 9 of the 15 precursors didn't decompose below 650 °C. Most of the processes that grew the metal burn the ligands of Ru, Rh or Ir, and none confirms the model's growth from a chloride, or of a silicide or an aluminide. The model also missed our pass mark on published processes for Co, Cu, Ni, Pt, W and four nitrides, with no silicide or aluminide among them. They were listed beforehand, but the model was then changed after runs on closely related cycles, and a few weren't calculated. In rev-vdW-DF2 it grew the metal in 13 of 15 that did (7 if every adsorbate crowds every other, and 4 in RPBE), though two of those were only a Cu precursor's own decomposition. The count stayed at 13 until more of nitrogen's steps were added, which made it 14, but that came after these results had been seen, so the gain is no test. It grew the metal in just 2 of 12 more that had been set aside as poorer tests. It grew a conducting nitride in 2 of 10 that did, and only from 450 °C. Of 28 that gave an oxide, another nitride or nothing, it wrongly grew the conductor in 11 (4 with that crowding), and nothing in 14. With O₂ or O₃ as the only co-reactant, all 12 processes of Co, Cu, Ni and W really gave oxides, but it gave the metal in 7. It was off by a mean 122 K (23% of the absolute temperature; +89 K with its sign) in 11 lowest reported temperatures of growth, most of all on the nitrides, against 79 K for guessing their median. In 11 temperatures of decomposition, many only bounds and none on Cu or Ni, it was off by 264 K (51%; +264 K), or 135 K (26%; +84 K) with graphite, against 66 K. Those figures count as 650 °C the 2 that didn't grow below that, and the 7 that didn't decompose (1 with graphite)."], "members": [{"member": "Mo₃Si(110)", "note": "Any metal from the precursor by itself grows at this compound face's rates, though it would soon cover the face, so such growth may be false. MoI3 leaves as fast as its vapour pressure in the model allows at 425 to 450 °C in r²SCAN+rVV10. That rate is an upper bound, and the pressure can be several powers of ten off, so any etching, onset or end of growth there is unsure. In rev-vdW-DF2 MoI4's dose is over 10,000 times its vapour pressure at 50 to 75 °C, so it would probably just condense there. The model doesn't let it, so any growth there may be false.", "rev-vdW-DF2": 423.0, "r²SCAN+rVV10": 498.0, "optB88-vdW": 448.0, "RPBE": 398.0}, {"member": "Mo₅Si₃(110)", "note": "Any metal from the precursor by itself grows at this compound face's rates, though it would soon cover the face, so such growth may be false. MoI3 leaves as fast as its vapour pressure in the model allows at 400 to 500 °C in rev-vdW-DF2; 425 to 550 °C in r²SCAN+rVV10; 425 to 500 °C in optB88-vdW. That rate is an upper bound, and the pressure can be several powers of ten off, so any etching, onset or end of growth there is unsure. In rev-vdW-DF2 MoI4's dose is over 10,000 times its vapour pressure at 50 to 75 °C, so it would probably just condense there. The model doesn't let it, so any growth there may be false.", "rev-vdW-DF2": 698.0, "r²SCAN+rVV10": 798.0, "optB88-vdW": 673.0, "RPBE": 623.0}, {"member": "hexagonal MoSi₂(10-11)", "note": "Any metal from the precursor by itself grows at this compound face's rates, though it would soon cover the face, so such growth may be false. MoI3 leaves as fast as its vapour pressure in the model allows at 425 °C in r²SCAN+rVV10. That rate is an upper bound, and the pressure can be several powers of ten off, so any etching, onset or end of growth there is unsure. In rev-vdW-DF2 MoI4's dose is over 10,000 times its vapour pressure at 50 to 75 °C, so it would probably just condense there. The model doesn't let it, so any growth there may be false. Near or below the simulated amounts of I*, DFT's layers rebuild the face or react, so their saturation is unsure, and a real face may go on reacting.", "rev-vdW-DF2": 423.0, "r²SCAN+rVV10": 498.0, "optB88-vdW": 423.0, "RPBE": 448.0}, {"member": "tetragonal MoSi₂(110)", "note": "Any metal from the precursor by itself grows at this compound face's rates, though it would soon cover the face, so such growth may be false. MoI3 leaves as fast as its vapour pressure in the model allows at 400 to 475 °C in rev-vdW-DF2; 425 to 575 °C in r²SCAN+rVV10; 425 to 500 °C in optB88-vdW. That rate is an upper bound, and the pressure can be several powers of ten off, so any etching, onset or end of growth there is unsure. In rev-vdW-DF2 MoI4's dose is over 10,000 times its vapour pressure at 50 to 75 °C, so it would probably just condense there. The model doesn't let it, so any growth there may be false.", "rev-vdW-DF2": 648.0, "r²SCAN+rVV10": 748.0, "optB88-vdW": 648.0, "RPBE": 573.0}, {"member": "tetragonal MoSi₂(112)", "note": "Any metal from the precursor by itself grows at this compound face's rates, though it would soon cover the face, so such growth may be false. MoI3 leaves as fast as its vapour pressure in the model allows at 425 °C in r²SCAN+rVV10. That rate is an upper bound, and the pressure can be several powers of ten off, so any etching, onset or end of growth there is unsure. In rev-vdW-DF2 MoI4's dose is over 10,000 times its vapour pressure at 50 to 75 °C, so it would probably just condense there. The model doesn't let it, so any growth there may be false.", "rev-vdW-DF2": 573.0, "r²SCAN+rVV10": 598.0, "optB88-vdW": 598.0, "RPBE": 573.0}], "agreement": {"margin": 25.0, "all methods but RPBE": {"on_each_member's_sign": {"agree": 5, "disagree": 0}, "on_each_pair's_order": {"agree": 8, "disagree": 0, "too_close_to_tell": 2}}, "all methods": {"on_each_member's_sign": {"agree": 5, "disagree": 0}, "on_each_pair's_order": {"agree": 7, "disagree": 0, "too_close_to_tell": 3}}, "r²SCAN+rVV10 against rev-vdW-DF2": {"on_each_member's_sign": {"agree": 5, "disagree": 0}, "on_each_pair's_order": {"agree": 9, "disagree": 0, "too_close_to_tell": 1}, "mean_absolute_difference_as_percent_of_the_mean_size": 13.6, "mean_absolute_difference_in_changes_between_members_as_percent_of_their_mean_size": 22.6}, "optB88-vdW against rev-vdW-DF2": {"on_each_member's_sign": {"agree": 5, "disagree": 0}, "on_each_pair's_order": {"agree": 8, "disagree": 0, "too_close_to_tell": 2}, "mean_difference": 5.0, "mean_absolute_difference_as_percent_of_the_mean_size": 2.7, "mean_absolute_difference_in_changes_between_members_as_percent_of_their_mean_size": 16.1}, "RPBE against rev-vdW-DF2": {"on_each_member's_sign": {"agree": 5, "disagree": 0}, "on_each_pair's_order": {"agree": 8, "disagree": 0, "too_close_to_tell": 2}, "mean_difference": -30.0, "mean_absolute_difference_as_percent_of_the_mean_size": 7.2, "mean_absolute_difference_in_changes_between_members_as_percent_of_their_mean_size": 35.5}}}, {"quantity": "the width of the film's window of self-limited growth up to 400 °C, in K (25 for each temperature in it)", "methods_and_checks": ["Our own mean-field simulations of thermal ALD on one face of the film, every 25 °C from 50 to 650 °C, with rate constants from plane-wave DFT: rev-vdW-DF2's structures and vibrations, and each functional's single points. Doses are 10 Pa of the precursor for 2 s and 100 Pa of each co-reactant for 10 s. optB88-vdW is close kin to rev-vdW-DF2, and RPBE has no dispersion, which can give a molecule a false barrier to landing. The model has only the film's own surface and buries free carbon only where a quantity says so, so it can miss the decomposition that ends a real window. It assumes that by-products never return, so that an uphill cycle can run, that a dose of Si or B limits itself, and that just one layer of a compound film can react in a cycle, and mixes freely. It also assumes that H and a co-reactant's own species don't crowd the precursor's, though in DFT's layers they do. Many windows rest on that, so a note gives rev-vdW-DF2's value with shared crowding where it differs. Each cycle has its own list of steps, whose choice can change a carbon-bearing precursor's growth hundreds of times, and decide whether there is any. A full layer can jam, since a step's products need their whole size in it, which can give a false lack of growth. Growth can be very sensitive to those sizes: making one residue 7% smaller cut one cycle's a hundredfold, and giving fragments that differ only in H their own sizes, in place of one, moved some onsets by over 200 K, in several functionals alike. Growth counts as the film's where it's near its composition, the precursor doesn't go on depositing with its residues, and no one foreign solid stays favoured, with over one atom a nm² of its foreign elements on the face, through all the doses (in unlimited growth, the precursor's) of the last cycle, or of most of the last ones where they swing. One usually is after some dose, so a real film may be impure. Growth doesn't count as self-limited where a longer dose of the precursor, or of a co-reactant with Al or Zn, was found to raise the deposit steeply, to several layers. All four functionals put every checked deposition from a halide, a carbonyl or RuO4 too far uphill, by about half of its enthalpy's mean size, so a lack of growth, or etching, may be false even where they agree. This model missed our pass mark against published processes (70% of each outcome right, and temperatures within 50 K, better than guessing their median and 75% in order). So did an earlier version, whose cases guided its changes. It ran at its own doses, on flat faces, and is fitted to no case, but wasn't built blind to any. Growth counted, self-limited or not, at any temperature that the paper tried, unless one foreign solid stayed favoured. The figures are rev-vdW-DF2's. Its new cases are too few for a pass. Of 6 processes that grew the metal, it grew it in 3, but all of those are just old cases with one more dose. In 6 that grew an oxide or a nitride, it grew no metal, but nothing else either. For 7 precursors, its temperatures of decomposition were a mean 219 K from the published ones (42% of the absolute temperature; +162 K with its sign), or 120 K (23%; +40 K) if their carbon can become graphite, against 85 K for guessing their median. Many of the published ones are only upper bounds, and one is disputed. On the old cases, which are no test of the changes, it grew the metal in 19 of the 24 that did (RPBE in 4, and rev-vdW-DF2 in 2 if every adsorbate crowds every other), and wrongly in 3 of the 11 that didn't. It was off by 78 K (16%; +58 K) in 18 lowest reported temperatures of growth, against 47 K for guessing, and by 267 K (50%; +255 K) in 8 of decomposition, or 126 K (24%; +37 K) with graphite, against 86 K. Temperatures outside 50 to 650 °C count as those ends, and without graphite 9 of the 15 precursors didn't decompose below 650 °C. Most of the processes that grew the metal burn the ligands of Ru, Rh or Ir, and none confirms the model's growth from a chloride, or of a silicide or an aluminide. The model also missed our pass mark on published processes for Co, Cu, Ni, Pt, W and four nitrides, with no silicide or aluminide among them. They were listed beforehand, but the model was then changed after runs on closely related cycles, and a few weren't calculated. In rev-vdW-DF2 it grew the metal in 13 of 15 that did (7 if every adsorbate crowds every other, and 4 in RPBE), though two of those were only a Cu precursor's own decomposition. The count stayed at 13 until more of nitrogen's steps were added, which made it 14, but that came after these results had been seen, so the gain is no test. It grew the metal in just 2 of 12 more that had been set aside as poorer tests. It grew a conducting nitride in 2 of 10 that did, and only from 450 °C. Of 28 that gave an oxide, another nitride or nothing, it wrongly grew the conductor in 11 (4 with that crowding), and nothing in 14. With O₂ or O₃ as the only co-reactant, all 12 processes of Co, Cu, Ni and W really gave oxides, but it gave the metal in 7. It was off by a mean 122 K (23% of the absolute temperature; +89 K with its sign) in 11 lowest reported temperatures of growth, most of all on the nitrides, against 79 K for guessing their median. In 11 temperatures of decomposition, many only bounds and none on Cu or Ni, it was off by 264 K (51%; +264 K), or 135 K (26%; +84 K) with graphite, against 66 K. Those figures count as 650 °C the 2 that didn't grow below that, and the 7 that didn't decompose (1 with graphite)."], "members": [{"member": "Mo₃Si(110)", "note": "Any metal from the precursor by itself grows at this compound face's rates, though it would soon cover the face, so such growth may be false. MoI3 leaves as fast as its vapour pressure in the model allows at 425 to 450 °C in r²SCAN+rVV10. That rate is an upper bound, and the pressure can be several powers of ten off, so any etching, onset or end of growth there is unsure. In rev-vdW-DF2 MoI4's dose is over 10,000 times its vapour pressure at 50 to 75 °C, so it would probably just condense there. The model doesn't let it, so any growth there may be false.", "rev-vdW-DF2": 0.0, "r²SCAN+rVV10": 0.0, "optB88-vdW": 0.0, "RPBE": 0.0}, {"member": "Mo₅Si₃(110)", "note": "Any metal from the precursor by itself grows at this compound face's rates, though it would soon cover the face, so such growth may be false. MoI3 leaves as fast as its vapour pressure in the model allows at 400 to 500 °C in rev-vdW-DF2; 425 to 550 °C in r²SCAN+rVV10; 425 to 525 °C in optB88-vdW. That rate is an upper bound, and the pressure can be several powers of ten off, so any etching, onset or end of growth there is unsure. In rev-vdW-DF2 MoI4's dose is over 10,000 times its vapour pressure at 50 to 75 °C, so it would probably just condense there. The model doesn't let it, so any growth there may be false. Growth counts as self-limited at 450 °C in rev-vdW-DF2; 500 to 550 °C in r²SCAN+rVV10, though it's unlimited at a lower temperature. Only thresholds tell the two apart, so it may still rise in step with the dose.", "rev-vdW-DF2": 0.0, "r²SCAN+rVV10": 0.0, "optB88-vdW": 0.0, "RPBE": 0.0}, {"member": "hexagonal MoSi₂(10-11)", "note": "With shared crowding, 0 K. The model keeps such atoms on top, for another dose to remove, so a real film may be less pure, or that solid. Any metal from the precursor by itself grows at this compound face's rates, though it would soon cover the face, so such growth may be false. MoI3 leaves as fast as its vapour pressure in the model allows at 425 °C in r²SCAN+rVV10. That rate is an upper bound, and the pressure can be several powers of ten off, so any etching, onset or end of growth there is unsure. In rev-vdW-DF2 MoI4's dose is over 10,000 times its vapour pressure at 50 to 75 °C, so it would probably just condense there. The model doesn't let it, so any growth there may be false. Whether the film grows up to 400 °C in rev-vdW-DF2 is reversed if a metal atom can join or leave the film with one halogen, as at a kink. Near or below the simulated amounts of I*, DFT's layers rebuild the face or react, so their saturation is unsure, and a real face may go on reacting.", "rev-vdW-DF2": 25.0, "r²SCAN+rVV10": 0.0, "optB88-vdW": 25.0, "RPBE": 0.0}, {"member": "tetragonal MoSi₂(110)", "note": "With shared crowding, 0 K. Any metal from the precursor by itself grows at this compound face's rates, though it would soon cover the face, so such growth may be false. MoI3 leaves as fast as its vapour pressure in the model allows at 400 to 475 °C in rev-vdW-DF2; 425 to 575 °C in r²SCAN+rVV10; 425 to 500 °C in optB88-vdW. That rate is an upper bound, and the pressure can be several powers of ten off, so any etching, onset or end of growth there is unsure. In rev-vdW-DF2 MoI4's dose is over 10,000 times its vapour pressure at 50 to 75 °C, so it would probably just condense there. The model doesn't let it, so any growth there may be false.", "r²SCAN+rVV10": 0.0}, {"member": "tetragonal MoSi₂(112)", "note": "With shared crowding, 0 K. At 325 °C rev-vdW-DF2 favours solid MoI2 after MoI4, by 0.13 eV an atom. The model keeps such atoms on top, for another dose to remove, so a real film may be less pure, or that solid. Any metal from the precursor by itself grows at this compound face's rates, though it would soon cover the face, so such growth may be false. MoI3 leaves as fast as its vapour pressure in the model allows at 425 °C in r²SCAN+rVV10. That rate is an upper bound, and the pressure can be several powers of ten off, so any etching, onset or end of growth there is unsure. In rev-vdW-DF2 MoI4's dose is over 10,000 times its vapour pressure at 50 to 75 °C, so it would probably just condense there. The model doesn't let it, so any growth there may be false. In rev-vdW-DF2 at 225 to 400 °C a dose converts or removes nearly all of the main solid in the one layer within reach, so with a deeper reach it might go on. Near or below the simulated amounts of Si*, DFT's layers rebuild the face or react, so their saturation is unsure, and a real face may go on reacting.", "RPBE": 0.0}]}]}